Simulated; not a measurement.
{"property": "how strain changes a point defect's energies", "host": "In0.5Ga0.5As ordered in (001) planes", "formula": "InGaAs2", "defect": "C on a site of As paired with an interstitial H", "symbol": "C_As–H_i", "method": "Plane-wave PAW DFT, in a supercell of 256 sites with one k-point away from Γ, Gaussian smearing of 0.01 eV and no symmetry, at 0 K and without vibrations, dispersion or spin–orbit coupling. Each charge starts from its own lowest site, structure and spin, which a search of many sites, rebonded shapes and random moves had found in r²SCAN and HSE06, without strain and with an older build. HSE06 relaxed the atoms to 0.005 eV/Å without strain, and to 0.01 at each strain of the series. DD-r²SCAN and r²SCAN each moved the atoms again, without strain. Each method has its own lattice and elastic constants, and its cutoff's middle is 510 eV in HSE06, 570 eV in DD-r²SCAN and 570 eV in r²SCAN. DD-r²SCAN is a dielectric-dependent global hybrid on r²SCAN, whose 8.0% of exact exchange is the inverse of r²SCAN's optical permittivity. Each relaxed cell was searched for lower electronic states. A strained one starts from the unstrained structure and magnetic order, so another form may come lower under strain. Dipoles come from the stress less the perfect supercell's, averaged over the defect's own symmetry.", "known_error": "Against measurements, and as a share of their mean size, HSE06 missed the volumes of 12 dopants in Si, Ge, GaAs and diamond by 20% on average, the pressure shifts of 16 levels in Si, Ge, GaAs and InP by 19%, and the traceless dipoles of 6 defects in Si and diamond by 26%, with every clear sign right. Most of those levels' shifts are largely the band's own. No other host was checked, and so no oxide or nitride.", "definitions": "Strain and stress are positive in tension. The conventional cell's a lies along x and its b in the plane of x and y, and tensors are listed as xx, yy, zz, yz, xz and xy. The elastic dipole is minus the formation energy's slope in the strain, with the atoms' chemical potentials fixed. The relaxation volume is that energy's slope in the pressure, where 1 Å³ is 6.24 meV/GPa. It's the crystal's change of volume at a fixed number of sites. An atom's listed neighbours are only its nearest, and may leave out bonds that are over about a tenth longer. This ordered cell's [1 0 0] is zinc blende's [1 1 0]. Under biaxial strain the crystal is a film on the named plane with a free face, and under uniaxial stress a bar along the named direction with free sides, both by linear elasticity. Slopes are for the printed orientation under each equivalent plane or direction. The series takes at each sign the one that lowers the energy most, as if the defect could turn. The values hold only for the printed form and its copies under the host's symmetry. Any form on an unlike site or along an unlike bond wasn't strained, though it can lie close in energy and have slopes of the other sign.", "notes": [], "host_crystal": {"space_group": "P-4m2", "a_b_c_Å": {"HSE06": [4.16, 4.16, 5.926], "DD-r²SCAN": [4.145, 4.145, 5.91], "r²SCAN": [4.153, 4.153, 5.922]}, "volume_per_atom_Å3": {"HSE06": 25.64, "DD-r²SCAN": 25.38, "r²SCAN": 25.54}, "bulk_modulus_GPa": {"HSE06": 64, "DD-r²SCAN": 66, "r²SCAN": 64}, "elastic_constants_in_HSE06_GPa": {"C11": 119, "C12": 24, "C13": 47, "C33": 100, "C44": 47, "C66": 25}, "band_gap_eV": {"HSE06": 0.61, "DD-r²SCAN": 0.67, "r²SCAN": 0.3}, "gap_under_pressure_meV_per_GPa": {"HSE06": 103.5, "DD-r²SCAN": 99.6, "r²SCAN": 96.0}}, "states": [{"charge": 0, "net_spin_μB": 0, "structure_in_HSE06": {"point_group_within_0.04_Å": "m", "in_words": "One C has 1 H at 1.10 Å, 1 Ga at 2.01 Å and 2 In at 2.20 Å, and lies 0.42 Å from a site of As, which in the perfect crystal has 4 neighbours at a mean 2.56 Å. One H has 1 C at 1.10 Å, and lies 0.70 Å from a site of As, which in the perfect crystal has 4 neighbours at a mean 2.56 Å. The host's other largest moves are Ga by 0.60 Å, In by 0.35 Å, In by 0.35 Å and Ga by 0.33 Å.", "nearest_atoms_Å": ["C -0.43 0.00 -0.34", "H 0.43 0.00 0.34", "Ga -2.00 0.00 0.90", "In -0.18 -1.81 -1.58", "In -0.18 1.81 -1.58", "Ga 2.54 0.00 1.52"]}, "Bader_charges_and_volumes_in_HSE06": "C -1.07 e and 16.7 Å³; H -0.07 e and 6.6 Å³; the perfect host's As -0.83 e and 31.3 Å³; the perfect host's Ga +0.82 e and 17.1 Å³; the perfect host's In +0.84 e and 22.8 Å³", "elastic_dipole_eV": {"HSE06": [-0.7, -6.5, -5.3, 0.0, 3.8, 0.0], "DD-r²SCAN": [-1.0, -6.5, -5.5, 0.0, 3.6, 0.0], "r²SCAN": [-1.0, -6.4, -5.4, 0.0, 3.5, 0.0]}, "relaxation_volume_Å3": {"HSE06": -10.3, "DD-r²SCAN": -10.4, "r²SCAN": -10.6}, "slopes_of_the_formation_energy": {"meV_per_%_of_biaxial_strain": {"(0 0 1)": {"HSE06": 22, "DD-r²SCAN": 22, "r²SCAN": 22}}, "meV_per_%_of_strain_under_uniaxial_stress": {"[1 0 0]": {"HSE06": -19, "DD-r²SCAN": -17, "r²SCAN": -17}, "[0 1 0]": {"HSE06": 40, "DD-r²SCAN": 39, "r²SCAN": 38}}}}], "agreement_of_the_methods": "Each of the defect's volumes and slopes has 3 methods. Of the 4 that aren't close to zero, they agree on every sign, and their range is a median 4% of the largest size.", "series_in_HSE06": {"hydrostatic_pressure": {"volume_change_%": [-1.5, 0.0, 1.5], "pressure_GPa": [1.0, 0.0, -0.92], "band_gap_eV": [0.708, 0.608, 0.509], "charge_0": {"change_in_formation_energy_meV": [-65, 0, 59], "mean_distance_from_C_to_its_1_nearest_H_Å": [1.104, 1.105, 1.104], "mean_distance_from_H_to_its_1_nearest_C_Å": [1.104, 1.105, 1.104]}}, "biaxial_strain_on_(0 0 1)": {"strain_%": [-2.0, -1.0, 0.0, 1.0, 2.0], "stress_GPa": [-2.12, -1.02, 0.0, 0.96, 1.85], "volume_change_per_unit_strain": 1.05, "band_gap_eV": [0.675, 0.645, 0.608, 0.566, 0.484], "charge_0": {"change_in_formation_energy_meV": [-58, -25, 0, 19, 32], "mean_distance_from_C_to_its_1_nearest_H_Å": [1.105, 1.105, 1.105, 1.104, 1.104], "mean_distance_from_H_to_its_1_nearest_C_Å": [1.105, 1.105, 1.105, 1.104, 1.104]}}, "uniaxial_stress_along_[1 0 0]_unless_another_is_named": {"strain_%": [-1.0, 0.0, 1.0], "stress_GPa": [-0.99, 0.0, 0.95], "volume_change_per_unit_strain": 0.52, "band_gap_eV": [0.587, 0.608, 0.552], "charge_0": {"direction": ["[0 1 0]", null, "[1 0 0]"], "change_in_formation_energy_meV": [-40, 0, -22], "mean_distance_from_C_to_its_1_nearest_H_Å": [1.105, 1.105, 1.104], "mean_distance_from_H_to_its_1_nearest_C_Å": [1.105, 1.105, 1.104]}}}, "run_times": ["HSE06 relaxation and search for lower states of the perfect supercell, in the DFT code (256 atoms): 148 s on one H200.", "HSE06 relaxation and search for lower states, in the DFT code (257 atoms): 149 s on one H200.", "HSE06 relaxations and searches for lower states under strain of the perfect supercell, in the DFT code, 4 runs (256 atoms): 276 to 542 s each on one H200.", "HSE06 relaxations and searches for lower states under strain, in the DFT code (257 atoms): 1,168 s on one H200.", "DD-r²SCAN relaxation and search for lower states of the perfect supercell, in the DFT code (256 atoms): 181 s on one H200.", "DD-r²SCAN relaxation and search for lower states, in the DFT code (257 atoms): 206 s on one H200.", "r²SCAN relaxation and search for lower states of the perfect supercell, in the DFT code (256 atoms): 407 s on 32 vCPUs (AMD EPYC).", "r²SCAN relaxation and search for lower states, in the DFT code (257 atoms): 719 s on 32 vCPUs (AMD EPYC)."]}